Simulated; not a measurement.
{"subject": "Diffusion of Mo along the Σ9 (221)[1-10] symmetric tilt boundary of Rh (fcc)", "series": ["Solutes and the host's own atoms diffusing along the Σ9 (221)[1-10] symmetric tilt boundary of Rh (fcc), in which the moving element changes", "Diffusion of Mo along grain boundaries of Rh (fcc), in which the boundary changes", "Diffusion of Mo along the Σ9 (221)[1-10] symmetric tilt boundary of metals, in which the host changes"], "method": "Plane-wave PAW r²SCAN, at a cutoff of 450 eV, with no spin–orbit coupling, zero-point energy, tunnelling or entropy. The periodic cell has 152 sites and one defect, 9.7 Å from its images. Its size is fixed, as are the atoms at its second boundary, 12.3 Å away. The perfect crystal's cell has 108 sites, and meshes that are about as dense. A learned potential proposed the defect's forms and the hops between them, some of several atoms at once, within about 4.5 Å of the boundary. An optimiser of ours then relaxed on r²SCAN's forces the forms that might be lowest, and the forms and saddles of the lowest routes, aiming at 0.03 eV/Å, on 4 k-points and with a Gaussian smearing of 0.25 eV. Those runs had no spin. It passed by those of the host's hops that the potential, corrected by the case's DFT results, put about 0.3 eV or more under their route's top. Hops in which atoms pass from site to site in a ring round the cell were left out. Each relaxed hop was traced from end to end, in steps that move no atom by more than about 1 Å, so a short one may have no points but its ends and its top. No frequencies were calculated. Each energy is a single point on 28 k-points, with a search for lower electronic states, extrapolated from a smearing of 0.15 eV. There the program solves a few k-points and interpolates to the rest, and the search's trials take a coarser mesh. The other methods are such single points on r²SCAN's deciding structures, on 28 k-points, scaled to their own volume of Rh: PBEsol (360 eV, lengths × 0.9943) and RPBE (360 eV, lengths × 1.0142). Lengths, charges and moments are r²SCAN's. A route is a chain of hops that carries Mo on without end, at least partly along the named direction, and its migration barrier is its highest point over that defect's lowest form. A guest and its vacancy or extra atom travel together, within about half the cell's width, so routes on which they part are left out. Each activation energy counts from the lowest state in its own cell, so where the boundary binds the mover it can have a higher one than the crystal and still carry more. An activation energy adds the cost of forming that defect from the lowest state of Mo in the same cell, with the host's atoms taken from or given to the perfect crystal.", "known_errors": "In random cases without a gap, a second search, twice as hard and on another potential, changed the easiest direction's value by 0.03 eV on average (2% of the mean value), and by over 0.1 eV in 4 of 32, and the other direction's by 0.02 eV on average (1% of the mean value), and by over 0.1 eV in 3 of 32. In tests, mostly of metals' grain boundaries, a new search in a cell of about twice the area changed the easiest direction's value by 0.15 eV on average (8% of the mean value), and by over 0.1 eV in 7 of 12, and the other direction's by 0.13 eV on average (6% of the mean value), and by over 0.1 eV in 3 of 11. One ordered boundary or interface at 0 K isn't a real one, which is more disordered and has many routes.", "lab_check": "This sort missed its lab check, of activation energies in metals. Differences between guests in one metal were off by 0.41 eV, or 148% of their measured size. Differences between metals' self-diffusion were off by 0.50 eV, or 54% of their measured size. Most guests' measurements are of the triple product, which includes segregation, and were compared with the route's top over the guest in the perfect crystal. The median of three of our higher-energy boundaries stood for a polycrystal. Each was taken in its easiest direction, though a real polycrystal needs the harder ones too.", "clean_boundary": {"method": "r²SCAN", "crystal": "fcc", "sigma": 9, "disorientation_deg": 38.94, "energy_J_m2": 1.179, "excess_volume_A": 0.27, "work_of_separation_J_m2": 3.84, "roomiest_hole_radius_A": 2.08, "roomiest_hole_radius_in_the_bulk_A": 1.9, "repeat_in_coincidence_cells": 1, "found_by": "A search of 1,850 trials on interatomic potentials, ranked by the learned PET-MAD, varied the grains' slide, the boundary's number of atoms and its repeat, at the crystal's composition. r²SCAN relaxed the lowest candidates, and this is the lowest of those that ended soundly, or the simplest that ties with it."}, "in_the_perfect_crystal": [{"defect": "Mo on a site", "searched": {"PET-MAD": {"starts": 5, "forms": 1}, "r²SCAN": {"forms": 1}}, "forms": [{"form": "A", "Mo": {"neighbours_A": {"Rh": [2.67, 2.67, 2.67, 2.67, 2.67, 2.67, 2.67, 2.67, 2.67, 2.67, 2.67, 2.67]}, "next_atom_beyond_those_A": 3.8, "Voronoi_volume_A3": 13.5, "from_the_nearest_Rh_site_A": 0.0, "Bader_charge_e": 1.08}, "over_the_lowest_form_eV": {"r²SCAN": 0.0}}], "lowest_form_over_the_lowest_state_of_Mo_here_eV": {"r²SCAN": 0.0, "PBEsol": 0.0, "RPBE": 0.0}}, {"defect": "Mo in place of Rh, with one Rh vacancy", "searched": {"PET-MAD": {"starts": 20, "forms": 6, "paths": 12}, "r²SCAN": {"forms": 3, "paths": 2}}, "forms": [{"form": "A", "Mo": {"neighbours_A": {"Rh": [2.65, 2.65, 2.65, 2.65, 2.67, 2.67, 2.68, 2.69, 2.69, 2.69, 2.69, 2.72]}, "next_atom_beyond_those_A": 3.77, "Voronoi_volume_A3": 13.5, "from_the_nearest_Rh_site_A": 0.04, "Bader_charge_e": 1.09}, "emptiest_Rh_site_before_it_was_emptied": {"neighbours_A": {"Rh": [2.69, 2.69, 2.69, 2.69, 2.69, 2.69, 2.69, 2.69, 2.69, 2.69, 2.69, 2.69]}, "next_atom_beyond_those_A": 3.8, "Voronoi_volume_A3": 13.7}, "nearest_atom_to_that_site_now_A": 2.64, "Mo_to_that_A": 5.33, "over_the_lowest_form_eV": {"r²SCAN": 0.0}}, {"form": "B", "Mo": {"neighbours_A": {"Rh": [2.67, 2.67, 2.67, 2.67, 2.67, 2.67, 2.67, 2.67, 2.67, 2.67, 2.67, 2.68]}, "next_atom_beyond_those_A": 3.8, "Voronoi_volume_A3": 13.5, "from_the_nearest_Rh_site_A": 0.0, "Bader_charge_e": 1.09}, "emptiest_Rh_site_before_it_was_emptied": {"neighbours_A": {"Rh": [2.69, 2.69, 2.69, 2.69, 2.69, 2.69, 2.69, 2.69, 2.69, 2.69, 2.69, 2.69]}, "next_atom_beyond_those_A": 3.8, "Voronoi_volume_A3": 13.7}, "nearest_atom_to_that_site_now_A": 2.63, "Mo_to_that_A": 7.11, "over_the_lowest_form_eV": {"r²SCAN": 0.04}}, {"form": "C", "Mo": {"neighbours_A": {"Rh": [2.62, 2.62, 2.62, 2.62, 2.67, 2.67, 2.68, 2.7, 2.7, 2.7, 2.7]}, "next_atom_beyond_those_A": 3.74, "Voronoi_volume_A3": 14.3, "from_the_nearest_Rh_site_A": 0.05, "Bader_charge_e": 1.08}, "emptiest_Rh_site_before_it_was_emptied": {"neighbours_A": {"Rh": [2.69, 2.69, 2.69, 2.69, 2.69, 2.69, 2.69, 2.69, 2.69, 2.69, 2.69, 2.69]}, "next_atom_beyond_those_A": 3.8, "Voronoi_volume_A3": 13.7}, "nearest_atom_to_that_site_now_A": 2.63, "Mo_to_that_A": 2.64, "over_the_lowest_form_eV": {"r²SCAN": 0.15}}], "lowest_form_over_the_lowest_state_of_Mo_here_eV": {"r²SCAN": 1.73, "PBEsol": 1.97, "RPBE": 1.63}, "main_hops": [{"hop": 1, "between_forms": ["C", "C"], "atoms_that_move_A": [["Mo", 2.59]], "Mo_at_the_top": {"neighbours_A": {"Rh": [2.42, 2.42, 2.42, 2.43, 2.91, 2.91, 2.93, 2.93]}, "next_atom_beyond_those_A": 3.53, "Voronoi_volume_A3": 16.9, "Bader_charge_e": 1.09}, "top_over_its_two_ends_eV": {"r²SCAN": [2.05, 2.05]}, "top_over_the_lowest_form_eV": {"r²SCAN": 2.2}}], "lowest_route_in_any_direction": {"hops_in_a_repeat": 4, "repeat_A": 2.69, "highest_hop": 1, "migration_barrier_eV": {"r²SCAN": 2.2, "PBEsol": 2.26, "RPBE": 2.06}}}, {"defect": "Mo as an interstitial, or on a site beside an interstitial Rh atom", "not_calculated": "The learned potential put this defect's forms, and any routes that it found, over 1 eV above another's."}], "at_the_boundary": [{"defect": "Mo on a site", "searched": {"PET-MAD": {"starts": 23, "forms": 7}, "r²SCAN": {"forms": 3}}, "forms": [{"form": "A", "Mo": {"height_A": 3.55, "neighbours_A": {"Rh": [2.62, 2.65, 2.66, 2.67, 2.67, 2.67, 2.67, 2.67, 2.67, 2.72, 2.72, 2.73]}, "next_atom_beyond_those_A": 3.75, "Voronoi_volume_A3": 13.5, "from_the_nearest_Rh_site_A": 0.06, "Bader_charge_e": 1.1}, "over_the_lowest_form_eV": {"r²SCAN": 0.0}}], "lowest_form_over_the_lowest_state_of_Mo_here_eV": {"r²SCAN": 0.0, "PBEsol": 0.0, "RPBE": 0.0}}, {"defect": "Mo in place of Rh, with one Rh vacancy", "searched": {"PET-MAD": {"starts": 176, "forms": 147, "paths": 197}, "r²SCAN": {"forms": 18, "paths": 11, "further_tops_looked_at": 2}}, "forms": [{"form": "A", "Mo": {"height_A": 3.53, "neighbours_A": {"Rh": [2.62, 2.65, 2.65, 2.66, 2.67, 2.67, 2.67, 2.67, 2.68, 2.71, 2.73, 2.73]}, "next_atom_beyond_those_A": 3.76, "Voronoi_volume_A3": 13.5, "from_the_nearest_Rh_site_A": 0.08, "Bader_charge_e": 1.09}, "emptiest_Rh_site_before_it_was_emptied": {"height_A": 1.1, "neighbours_A": {"Rh": [2.49, 2.6, 2.6, 2.67, 2.67, 2.69, 2.69, 2.69, 2.76, 2.76]}, "next_atom_beyond_those_A": 3.26, "Voronoi_volume_A3": 14.9}, "nearest_atom_to_that_site_now_A": 2.35, "Mo_to_that_A": 3.75, "over_the_lowest_form_eV": {"r²SCAN": 0.0}}, {"form": "B", "Mo": {"height_A": 3.52, "neighbours_A": {"Rh": [2.6, 2.63, 2.66, 2.66, 2.66, 2.68, 2.68, 2.69, 2.71, 2.71, 2.73, 2.74]}, "next_atom_beyond_those_A": 3.74, "Voronoi_volume_A3": 13.6, "from_the_nearest_Rh_site_A": 0.09, "Bader_charge_e": 1.1}, "emptiest_Rh_site_before_it_was_emptied": {"height_A": 0.55, "neighbours_A": {"Rh": [2.49, 2.6, 2.6, 2.62, 2.64, 2.64, 2.65, 2.65, 2.69, 2.69]}, "next_atom_beyond_those_A": 3.67, "Voronoi_volume_A3": 14.1}, "nearest_atom_to_that_site_now_A": 1.72, "Mo_to_that_A": 4.95, "host_atoms_well_off_their_sites": 1, "over_the_lowest_form_eV": {"r²SCAN": 0.05}}, {"form": "C", "Mo": {"height_A": 3.52, "neighbours_A": {"Rh": [2.65, 2.65, 2.65, 2.66, 2.66, 2.67, 2.67, 2.67, 2.68, 2.71, 2.73, 2.73]}, "next_atom_beyond_those_A": 3.75, "Voronoi_volume_A3": 13.5, "from_the_nearest_Rh_site_A": 0.09, "Bader_charge_e": 1.1}, "emptiest_Rh_site_before_it_was_emptied": {"height_A": 0.55, "neighbours_A": {"Rh": [2.49, 2.6, 2.6, 2.62, 2.64, 2.64, 2.65, 2.65, 2.69, 2.69]}, "next_atom_beyond_those_A": 3.67, "Voronoi_volume_A3": 14.1}, "nearest_atom_to_that_site_now_A": 1.7, "Mo_to_that_A": 4.5, "host_atoms_well_off_their_sites": 1, "over_the_lowest_form_eV": {"r²SCAN": 0.08}}, {"form": "D", "Mo": {"height_A": 1.05, "neighbours_A": {"Rh": [2.45, 2.49, 2.54, 2.6, 2.63, 2.68, 2.69, 2.87, 2.89, 3.17]}, "next_atom_beyond_those_A": 3.59, "Voronoi_volume_A3": 15.7, "from_the_nearest_Rh_site_A": 0.11, "Bader_charge_e": 1.07}, "emptiest_Rh_site_before_it_was_emptied": {"height_A": 1.1, "neighbours_A": {"Rh": [2.49, 2.6, 2.6, 2.67, 2.67, 2.69, 2.69, 2.69, 2.76, 2.76]}, "next_atom_beyond_those_A": 3.26, "Voronoi_volume_A3": 14.9}, "nearest_atom_to_that_site_now_A": 2.34, "Mo_to_that_A": 2.68, "over_the_lowest_form_eV": {"r²SCAN": 0.22}}, {"form": "E", "Mo": {"height_A": 0.52, "neighbours_A": {"Rh": [2.49, 2.52, 2.57, 2.57, 2.59, 2.62, 2.63, 2.65, 2.71, 2.77]}, "next_atom_beyond_those_A": 3.65, "Voronoi_volume_A3": 13.6, "from_the_nearest_Rh_site_A": 0.14, "Bader_charge_e": 1.05}, "emptiest_Rh_site_before_it_was_emptied": {"height_A": 0.55, "neighbours_A": {"Rh": [2.49, 2.6, 2.6, 2.62, 2.64, 2.64, 2.65, 2.65, 2.69, 2.69]}, "next_atom_beyond_those_A": 3.67, "Voronoi_volume_A3": 14.1}, "nearest_atom_to_that_site_now_A": 1.72, "Mo_to_that_A": 4.25, "host_atoms_well_off_their_sites": 1, "over_the_lowest_form_eV": {"r²SCAN": 0.23}}, {"form": "F", "Mo": {"height_A": 0.9, "neighbours_A": {"Rh": [2.49, 2.5, 2.53, 2.62, 2.71, 2.76, 2.85, 2.87, 2.93, 2.95]}, "next_atom_beyond_those_A": 3.53, "Voronoi_volume_A3": 15.7, "from_the_nearest_Rh_site_A": 0.3, "Bader_charge_e": 1.06}, "emptiest_Rh_site_before_it_was_emptied": {"height_A": 0.55, "neighbours_A": {"Rh": [2.49, 2.6, 2.6, 2.62, 2.64, 2.64, 2.65, 2.65, 2.69, 2.69]}, "next_atom_beyond_those_A": 3.67, "Voronoi_volume_A3": 14.1}, "nearest_atom_to_that_site_now_A": 1.71, "Mo_to_that_A": 2.36, "host_atoms_well_off_their_sites": 1, "over_the_lowest_form_eV": {"r²SCAN": 0.39}}], "lowest_form_over_the_lowest_state_of_Mo_here_eV": {"r²SCAN": 1.47, "PBEsol": 1.6, "RPBE": 1.33}, "main_hops": [{"hop": 1, "between_forms": ["one that isn't listed", "one that isn't listed"], "atoms_that_move_A": [["Rh", 2.31], ["Rh", 0.91]], "Rh_at_the_top": {"height_A": 0.36, "neighbours_A": {"Rh": [2.41, 2.49, 2.55, 2.62, 2.65, 2.67]}, "next_atom_beyond_those_A": 3.06, "Voronoi_volume_A3": 16.6, "Bader_charge_e": -0.03}, "top_over_the_lowest_form_eV": {"r²SCAN": 1.02}}, {"hop": 2, "between_forms": ["E", "F"], "atoms_that_move_A": [["Mo", 2.22], ["Rh", 1.69], ["Rh", 0.84]], "Mo_at_the_top": {"height_A": 0.47, "neighbours_A": {"Rh": [2.38, 2.43, 2.52, 2.53, 2.55, 2.68, 2.71]}, "next_atom_beyond_those_A": 3.04, "Voronoi_volume_A3": 14.8, "Bader_charge_e": 1.08}, "top_over_its_two_ends_eV": {"r²SCAN": [0.81, 0.64]}, "top_over_the_lowest_form_eV": {"r²SCAN": 1.03}}, {"hop": 3, "between_forms": ["one that isn't listed", "one that isn't listed"], "atoms_that_move_A": [["Rh", 2.3], ["Rh", 0.93]], "Rh_at_the_top": {"height_A": 0.38, "neighbours_A": {"Rh": [2.44, 2.5, 2.63, 2.65, 2.67], "Mo": [2.49]}, "next_atom_beyond_those_A": 2.99, "Voronoi_volume_A3": 16.4, "Bader_charge_e": -0.12}, "top_over_the_lowest_form_eV": {"r²SCAN": 1.07}}, {"hop": 4, "between_forms": ["F", "D"], "atoms_that_move_A": [["Rh", 2.35], ["Rh", 0.96]], "Rh_at_the_top": {"height_A": 0.37, "neighbours_A": {"Mo": [2.35], "Rh": [2.51, 2.58, 2.62, 2.66, 2.67]}, "next_atom_beyond_those_A": 3.05, "Voronoi_volume_A3": 16.4, "Bader_charge_e": -0.13}, "top_over_its_two_ends_eV": {"r²SCAN": [0.69, 0.86]}, "top_over_the_lowest_form_eV": {"r²SCAN": 1.08}}], "lowest_route_along_[1-10]": {"hops_in_a_repeat": 8, "repeat_A": {"[1-10]": 2.69, "[11-4]": 0.0}, "highest_hop": 2, "migration_barrier_eV": {"r²SCAN": 1.03, "PBEsol": 1.05, "RPBE": 0.97}}, "lowest_route_along_[11-4]": {"hops_in_a_repeat": 22, "repeat_A": {"[1-10]": 2.69, "[11-4]": 8.06}, "highest_hop": 4, "migration_barrier_eV": {"r²SCAN": 1.08, "PBEsol": 1.1, "RPBE": 0.98}}}, {"defect": "Mo as an interstitial, or on a site beside an interstitial Rh atom", "searched": {"PET-MAD": {"starts": 152, "forms": 37, "paths": 788}, "r²SCAN": {"forms": 16, "paths": 11, "further_tops_looked_at": 12}}, "forms": [{"form": "A", "Mo": {"height_A": 3.57, "neighbours_A": {"Rh": [2.62, 2.65, 2.65, 2.65, 2.65, 2.65, 2.65, 2.67, 2.67, 2.73, 2.75, 2.75]}, "next_atom_beyond_those_A": 3.74, "Voronoi_volume_A3": 13.5, "from_the_nearest_Rh_site_A": 0.04, "Bader_charge_e": 1.1}, "Rh_atom_farthest_off_a_site": {"height_A": 0.34, "neighbours_A": {"Rh": [2.35, 2.35, 2.4, 2.44, 2.52, 2.52, 2.56, 2.56]}, "next_atom_beyond_those_A": 3.35, "Voronoi_volume_A3": 12.8, "from_the_nearest_Rh_site_A": 1.99}, "Mo_to_that_A": 6.19, "host_atoms_well_off_their_sites": 1, "over_the_lowest_form_eV": {"r²SCAN": 0.0}}, {"form": "B", "Mo": {"height_A": 3.57, "neighbours_A": {"Rh": [2.63, 2.63, 2.64, 2.66, 2.67, 2.68, 2.69, 2.69, 2.7, 2.72, 2.72, 2.75]}, "next_atom_beyond_those_A": 3.47, "Voronoi_volume_A3": 13.6, "from_the_nearest_Rh_site_A": 0.06, "Bader_charge_e": 1.1}, "Rh_atom_farthest_off_a_site": {"height_A": 0.36, "neighbours_A": {"Rh": [2.35, 2.36, 2.39, 2.44, 2.51, 2.53, 2.56, 2.57]}, "next_atom_beyond_those_A": 3.36, "Voronoi_volume_A3": 12.8, "from_the_nearest_Rh_site_A": 1.99}, "Mo_to_that_A": 5.81, "host_atoms_well_off_their_sites": 1, "over_the_lowest_form_eV": {"r²SCAN": 0.04}}, {"form": "C", "Mo": {"height_A": 1.15, "neighbours_A": {"Rh": [2.34, 2.53, 2.53, 2.58, 2.58, 2.69, 2.69, 2.7, 2.83, 2.84, 3.16]}, "next_atom_beyond_those_A": 3.61, "Voronoi_volume_A3": 13.9, "from_the_nearest_Rh_site_A": 0.19, "Bader_charge_e": 1.08}, "Rh_atom_farthest_off_a_site": {"height_A": 0.34, "neighbours_A": {"Rh": [2.35, 2.35, 2.4, 2.46, 2.52, 2.52, 2.57, 2.57]}, "next_atom_beyond_those_A": 3.36, "Voronoi_volume_A3": 12.9, "from_the_nearest_Rh_site_A": 1.99}, "Mo_to_that_A": 4.01, "host_atoms_well_off_their_sites": 1, "over_the_lowest_form_eV": {"r²SCAN": 0.13}}, {"form": "D", "Mo": {"height_A": 0.36, "neighbours_A": {"Rh": [2.33, 2.34, 2.36, 2.45, 2.51, 2.51, 2.55, 2.56]}, "next_atom_beyond_those_A": 3.33, "Voronoi_volume_A3": 12.6, "from_the_nearest_Rh_site_A": 1.99, "Bader_charge_e": 1.08}, "over_the_lowest_form_eV": {"r²SCAN": 0.19}}, {"form": "E", "Mo": {"height_A": 1.0, "neighbours_A": {"Rh": [2.44, 2.53, 2.53, 2.55, 2.61, 2.67, 2.74, 2.77, 2.9, 2.98, 3.1]}, "next_atom_beyond_those_A": 3.65, "Voronoi_volume_A3": 14.6, "from_the_nearest_Rh_site_A": 0.15, "Bader_charge_e": 1.08}, "Rh_atom_farthest_off_a_site": {"height_A": 0.35, "neighbours_A": {"Rh": [2.36, 2.36, 2.39, 2.44, 2.52, 2.52, 2.57, 2.57]}, "next_atom_beyond_those_A": 3.37, "Voronoi_volume_A3": 12.8, "from_the_nearest_Rh_site_A": 1.99}, "Mo_to_that_A": 4.27, "host_atoms_well_off_their_sites": 1, "over_the_lowest_form_eV": {"r²SCAN": 0.21}}, {"form": "F", "Mo": {"height_A": 1.68, "neighbours_A": {"Rh": [2.57, 2.6, 2.61, 2.62, 2.65, 2.67, 2.68, 2.72, 2.72, 2.79, 2.89, 3.22]}, "next_atom_beyond_those_A": 3.67, "Voronoi_volume_A3": 14.4, "from_the_nearest_Rh_site_A": 0.1, "Bader_charge_e": 1.06}, "Rh_atom_farthest_off_a_site": {"height_A": 0.36, "neighbours_A": {"Rh": [2.35, 2.36, 2.39, 2.44, 2.52, 2.53, 2.55, 2.58]}, "next_atom_beyond_those_A": 3.35, "Voronoi_volume_A3": 12.8, "from_the_nearest_Rh_site_A": 1.99}, "Mo_to_that_A": 4.34, "host_atoms_well_off_their_sites": 1, "over_the_lowest_form_eV": {"r²SCAN": 0.27}}], "lowest_form_over_the_lowest_state_of_Mo_here_eV": {"r²SCAN": 1.97, "PBEsol": 2.16, "RPBE": 1.82}, "main_hops": [{"hop": 1, "between_forms": ["D", "E"], "atoms_that_move_A": [["Rh", 2.25], ["Rh", 1.96], ["Mo", 1.9]], "Mo_at_the_top": {"height_A": 0.03, "neighbours_A": {"Rh": [2.38, 2.39, 2.41, 2.45, 2.5, 2.58]}, "next_atom_beyond_those_A": 2.9, "Voronoi_volume_A3": 13.8, "Bader_charge_e": 1.1}, "top_over_its_two_ends_eV": {"r²SCAN": [0.68, 0.67]}, "top_over_the_lowest_form_eV": {"r²SCAN": 0.87}}, {"hop": 2, "between_forms": ["E", "C"], "atoms_that_move_A": [["Rh", 2.36], ["Rh", 2.28], ["Rh", 2.03]], "Rh_at_the_top": {"height_A": 1.71, "neighbours_A": {"Rh": [2.41, 2.41, 2.47, 2.6, 2.62, 2.68, 2.77, 2.89], "Mo": [2.43]}, "next_atom_beyond_those_A": 3.1, "Voronoi_volume_A3": 13.5, "Bader_charge_e": -0.14}, "top_over_its_two_ends_eV": {"r²SCAN": [0.83, 0.91]}, "top_over_the_lowest_form_eV": {"r²SCAN": 1.03}}, {"hop": 3, "between_forms": ["E", "one that isn't listed"], "atoms_that_move_A": [["Rh", 2.58]], "Rh_at_the_top": {"height_A": 0.86, "neighbours_A": {"Rh": [2.32, 2.34, 2.39, 2.43, 2.48, 2.68, 2.73]}, "next_atom_beyond_those_A": 3.03, "Voronoi_volume_A3": 13.6, "Bader_charge_e": 0.02}, "top_over_the_lowest_form_eV": {"r²SCAN": 1.23}}, {"hop": 4, "between_forms": ["one that isn't listed", "one that isn't listed"], "atoms_that_move_A": [["Rh", 2.26], ["Rh", 1.99], ["Rh", 1.95]], "Rh_at_the_top": {"height_A": 1.39, "neighbours_A": {"Rh": [2.44, 2.45, 2.46, 2.54, 2.6, 2.67, 2.71, 2.79, 2.88, 3.0]}, "next_atom_beyond_those_A": 3.37, "Voronoi_volume_A3": 14.2, "Bader_charge_e": 0.01}, "top_over_the_lowest_form_eV": {"r²SCAN": 1.28}}, {"hop": 5, "between_forms": ["F", "one that isn't listed"], "atoms_that_move_A": [["Rh", 2.4], ["Rh", 2.32], ["Rh", 2.06]], "Rh_at_the_top": {"height_A": 1.6, "neighbours_A": {"Rh": [2.37, 2.42, 2.42, 2.51, 2.57, 2.66, 2.73, 2.74, 2.85, 2.97]}, "next_atom_beyond_those_A": 3.41, "Voronoi_volume_A3": 13.5, "Bader_charge_e": -0.02}, "top_over_the_lowest_form_eV": {"r²SCAN": 1.3}}, {"hop": 6, "between_forms": ["D", "F"], "atoms_that_move_A": [["Rh", 2.43], ["Mo", 2.32], ["Rh", 2.08]], "Mo_at_the_top": {"height_A": 1.03, "neighbours_A": {"Rh": [2.35, 2.4, 2.44, 2.49, 2.55, 2.61, 2.63, 2.73]}, "next_atom_beyond_those_A": 3.2, "Voronoi_volume_A3": 13.7, "Bader_charge_e": 1.09}, "top_over_its_two_ends_eV": {"r²SCAN": [1.14, 1.06]}, "top_over_the_lowest_form_eV": {"r²SCAN": 1.33}}], "lowest_route_along_[1-10]": {"hops_in_a_repeat": 4, "repeat_A": {"[1-10]": 2.69, "[11-4]": 0.0}, "highest_hop": 2, "migration_barrier_eV": {"r²SCAN": 1.03, "PBEsol": 1.06, "RPBE": 0.94}}, "lowest_route_along_[11-4]": {"hops_in_a_repeat": 12, "repeat_A": {"[1-10]": 2.69, "[11-4]": 8.06}, "highest_hop": 6, "migration_barrier_eV": {"r²SCAN": 1.33, "PBEsol": 1.39, "RPBE": 1.21}}}], "result": {"in the perfect crystal": {"carried_in_r²SCAN_by": "Mo in place of Rh, with one Rh vacancy", "activation_energy_eV": {"r²SCAN": 3.93, "PBEsol": 4.23, "RPBE": 3.68}}, "along [1-10]": {"carried_in_r²SCAN_by": "Mo in place of Rh, with one Rh vacancy", "activation_energy_eV": {"r²SCAN": 2.5, "PBEsol": 2.66, "RPBE": 2.31}}, "along [11-4]": {"carried_in_r²SCAN_by": "Mo in place of Rh, with one Rh vacancy", "activation_energy_eV": {"r²SCAN": 2.54, "PBEsol": 2.71, "RPBE": 2.31}}, "segregation_energy_eV_negative_if_bound": {"r²SCAN": -0.17, "PBEsol": -0.17, "RPBE": -0.15}, "easiest_top_over_the_lowest_state_in_the_perfect_crystal_eV": {"r²SCAN": 2.33, "PBEsol": 2.49, "RPBE": 2.16}, "easiest_direction_less_the_perfect_crystal_eV": {"r²SCAN": -1.43, "PBEsol": -1.57, "RPBE": -1.38}, "agreement": "The methods agree on the sign. In r²SCAN, PBEsol and RPBE the activation energy is lower along the boundary. They span 0.19 eV, or 12% of the largest.", "with_the_segregation_energy_counted": {"about": "That difference plus the segregation energy is the change in the activation energy of the flux of Mo, while it's dilute and in equilibrium with the perfect crystal. A strongly bound one soon fills its sites, and then gains less.", "easiest_direction_less_the_perfect_crystal_eV": {"r²SCAN": -1.6, "PBEsol": -1.74, "RPBE": -1.53}, "agreement": "The methods agree on the sign. In r²SCAN, PBEsol and RPBE that flux has a lower activation energy along the boundary. They span 0.21 eV, or 12% of the largest."}, "log10_rates": {"about": "The common logarithm of (kT/h) exp(−E/kT), per second, with that activation energy as E. The prefactor is assumed, and entropies and correlation are left out, so it may be off by a few powers of ten.", "at_100_C": {"easiest direction": {"r²SCAN": -20.9, "PBEsol": -23.0, "RPBE": -18.3, "spread": 4.7}, "perfect crystal": {"r²SCAN": -40.2, "PBEsol": -44.2, "RPBE": -36.8, "spread": 7.4}}, "at_400_C": {"easiest direction": {"r²SCAN": -5.6, "PBEsol": -6.8, "RPBE": -4.1, "spread": 2.7}, "perfect crystal": {"r²SCAN": -16.3, "PBEsol": -18.5, "RPBE": -14.4, "spread": 4.1}}}}, "structures": {"of": "Mo in place of Rh, with one Rh vacancy, at the boundary, relaxed in r²SCAN", "cell_A": [[5.3749, 8.0623, 0.0], [-5.3749, 8.0623, 0.0], [0.0, 0.0, 24.6096]], "boundary_at_z_A": 12.3, "symbols": "Rh Rh Rh Rh Rh Rh Rh Rh Rh Rh Rh Rh Rh Rh Rh Rh Rh Rh Rh Rh Rh Rh Rh Rh Rh Rh Rh Rh Rh Rh Rh Rh Rh Rh Rh Rh Rh Rh Rh Rh Rh Rh Rh Rh Rh Rh Rh Rh Rh Rh Rh Rh Rh Rh Rh Rh Rh Rh Rh Rh Rh Rh Rh Rh Rh Rh Rh Rh Rh Rh Rh Rh Rh Rh Rh Rh Rh Rh Rh Rh Rh Rh Rh Rh Rh Rh Rh Rh Rh Rh Rh Rh Rh Rh Rh Rh Rh Rh Rh Rh Rh Rh Rh Rh Rh Rh Rh Rh Rh Rh Rh Rh Rh Rh Rh Rh Rh Rh Rh Rh Rh Rh Rh Rh Rh Rh Rh Rh Rh Rh Rh Rh Rh Rh Rh Rh Rh Rh Rh Rh Rh Rh Rh Rh Rh Rh Rh Rh Rh Rh Mo", "lowest_form_A": [[-2.02, 10.11, 0.55], [-0.67, 12.27, 1.1], [-2.02, 14.61, 1.68], [-0.67, 10.58, 22.92], [-2.02, 8.24, 23.51], [-0.67, 14.14, 24.06], [0.67, 2.05, 0.55], [2.02, 4.21, 1.1], [0.67, 6.54, 1.68], [2.02, 2.51, 22.92], [0.67, 0.18, 23.51], [2.02, 6.08, 24.06], [0.67, 10.11, 0.55], [2.02, 12.27, 1.1], [0.67, 14.61, 1.68], [2.02, 10.58, 22.92], [0.67, 8.24, 23.51], [2.02, 14.14, 24.06], [3.36, 10.11, 0.55], [4.7, 12.27, 1.1], [3.36, 14.61, 1.68], [4.7, 10.58, 22.92], [3.36, 8.24, 23.51], [4.7, 14.14, 24.06], [-0.67, 8.73, 2.37], [-2.02, 10.98, 3.02], [-0.67, 13.22, 3.6], [-2.02, 15.44, 4.26], [-0.67, 9.62, 4.91], [-2.01, 11.87, 5.54], [-0.67, 14.11, 6.18], [-2.02, 8.25, 6.8], [-0.66, 10.51, 7.42], [-2.0, 12.77, 8.08], [-2.01, 9.16, 9.3], [-0.67, 11.4, 9.96], [-2.01, 13.61, 10.62], [-0.69, 15.94, 11.2], [-2.02, 10.04, 11.76], [-0.68, 14.09, 12.85], [-2.02, 11.96, 13.37], [-0.68, 9.62, 13.98], [-2.02, 15.49, 14.64], [-0.68, 13.23, 15.3], [-2.02, 10.99, 15.9], [-0.68, 8.76, 16.54], [-2.02, 14.58, 17.19], [-0.68, 12.32, 17.81], [-2.02, 10.1, 18.45], [-0.67, 15.94, 19.08], [-2.02, 13.68, 19.7], [-0.68, 11.43, 20.36], [-2.02, 9.21, 20.99], [-0.67, 15.02, 21.59], [-2.02, 12.77, 22.24], [2.01, 0.66, 2.36], [0.67, 2.92, 3.02], [2.02, 5.16, 3.63], [0.67, 7.38, 4.26], [2.02, 1.56, 4.89], [0.67, 3.8, 5.54], [2.02, 6.03, 6.17], [0.66, 0.19, 6.81], [2.01, 2.43, 7.41], [0.68, 4.69, 8.08], [2.03, 6.92, 8.74], [0.66, 1.09, 9.3], [2.02, 3.36, 9.95], [0.67, 5.55, 10.64], [0.67, 1.98, 11.76], [2.01, 6.12, 12.77], [0.67, 3.9, 13.36], [2.01, 1.55, 13.98], [0.67, 7.43, 14.65], [2.01, 5.18, 15.28], [0.67, 2.93, 15.9], [2.01, 0.7, 16.54], [0.67, 6.52, 17.19], [2.01, 4.26, 17.8], [0.67, 2.03, 18.45], [2.02, 7.87, 19.08], [0.67, 5.61, 19.7], [2.01, 3.37, 20.35], [0.67, 1.14, 20.99], [2.01, 6.96, 21.59], [0.67, 4.7, 22.24], [2.02, 8.72, 2.36], [0.67, 10.98, 3.01], [2.01, 13.22, 3.62], [0.67, 15.44, 4.26], [2.01, 9.63, 4.89], [0.67, 11.88, 5.52], [2.02, 14.1, 6.16], [0.68, 8.25, 6.8], [2.02, 10.49, 7.4], [0.66, 12.77, 8.07], [2.0, 14.98, 8.7], [0.7, 9.15, 9.31], [2.01, 11.41, 9.96], [0.66, 13.59, 10.62], [2.01, 15.95, 11.21], [0.74, 9.96, 11.76], [2.01, 14.1, 12.84], [0.67, 11.92, 13.37], [2.01, 9.62, 14.01], [0.67, 15.48, 14.66], [2.02, 13.21, 15.28], [0.67, 10.98, 15.91], [2.02, 8.76, 16.54], [0.67, 14.57, 17.19], [2.01, 12.31, 17.81], [0.67, 10.09, 18.45], [2.02, 15.94, 19.08], [0.67, 13.67, 19.7], [2.01, 11.43, 20.36], [0.67, 9.2, 20.99], [2.01, 15.02, 21.59], [0.67, 12.77, 22.24], [4.7, 8.73, 2.37], [3.36, 10.98, 3.01], [4.7, 13.22, 3.61], [3.36, 15.45, 4.25], [4.7, 9.62, 4.91], [3.36, 11.88, 5.53], [4.71, 14.1, 6.17], [3.36, 8.24, 6.82], [4.7, 10.52, 7.41], [3.35, 12.75, 8.07], [4.71, 14.98, 8.72], [3.35, 9.15, 9.3], [4.7, 11.41, 9.96], [3.36, 13.59, 10.63], [4.72, 15.95, 11.19], [3.29, 9.96, 11.76], [4.7, 14.11, 12.84], [3.36, 11.93, 13.36], [4.7, 9.63, 13.98], [3.36, 15.48, 14.66], [4.71, 13.23, 15.3], [3.36, 10.99, 15.91], [4.7, 8.76, 16.54], [3.36, 14.57, 17.19], [4.7, 12.32, 17.81], [3.36, 10.1, 18.45], [4.7, 15.94, 19.08], [3.36, 13.67, 19.7], [4.7, 11.43, 20.36], [3.36, 9.2, 20.99], [4.7, 15.02, 21.59], [3.36, 12.77, 22.24], [-0.69, 14.97, 8.77]], "top_of_the_easiest_route_A": [[-2.02, 10.11, 0.55], [-0.67, 12.27, 1.1], [-2.02, 14.61, 1.68], [-0.67, 10.58, 22.92], [-2.02, 8.24, 23.51], [-0.67, 14.14, 24.06], [0.67, 2.05, 0.55], [2.02, 4.21, 1.1], [0.67, 6.54, 1.68], [2.02, 2.51, 22.92], [0.67, 0.18, 23.51], [2.02, 6.08, 24.06], [0.67, 10.11, 0.55], [2.02, 12.27, 1.1], [0.67, 14.61, 1.68], [2.02, 10.58, 22.92], [0.67, 8.24, 23.51], [2.02, 14.14, 24.06], [3.36, 10.11, 0.55], [4.7, 12.27, 1.1], [3.36, 14.61, 1.68], [4.7, 10.58, 22.92], [3.36, 8.24, 23.51], [4.7, 14.14, 24.06], [-0.67, 8.72, 2.37], [-2.01, 10.97, 3.02], [-0.66, 13.21, 3.62], [-2.0, 15.43, 4.26], [-0.65, 9.61, 4.91], [-1.99, 11.86, 5.53], [-0.65, 14.09, 6.17], [-1.99, 8.23, 6.79], [-0.64, 10.5, 7.41], [-1.98, 12.73, 8.07], [-0.62, 14.96, 8.73], [-1.97, 9.13, 9.33], [-0.66, 11.38, 10.02], [-1.99, 13.58, 10.61], [-0.58, 15.93, 11.24], [-0.71, 14.06, 12.85], [-2.06, 11.62, 12.52], [-0.77, 9.65, 13.89], [-2.05, 15.5, 14.65], [-0.71, 13.24, 15.28], [-2.04, 11.03, 15.88], [-0.7, 8.79, 16.5], [-2.04, 14.59, 17.19], [-0.7, 12.33, 17.8], [-2.04, 10.11, 18.44], [-0.7, 15.95, 19.08], [-2.04, 13.69, 19.69], [-0.69, 11.44, 20.36], [-2.03, 9.22, 20.98], [-0.68, 15.03, 21.59], [-2.02, 12.77, 22.24], [2.02, 0.66, 2.38], [0.68, 2.9, 3.02], [2.03, 5.15, 3.62], [0.69, 7.37, 4.25], [2.04, 1.54, 4.92], [0.7, 3.8, 5.52], [2.04, 6.02, 6.16], [0.71, 0.18, 6.82], [2.06, 2.42, 7.44], [0.71, 4.65, 8.08], [2.05, 6.88, 8.71], [0.75, 1.07, 9.34], [2.08, 3.28, 10.03], [0.69, 5.44, 10.67], [2.09, 7.85, 11.22], [0.63, 2.01, 11.81], [2.06, 5.97, 12.86], [0.63, 3.92, 13.41], [1.95, 1.65, 14.06], [0.64, 7.44, 14.64], [1.99, 5.18, 15.3], [0.61, 2.98, 15.94], [1.98, 0.72, 16.55], [0.64, 6.53, 17.18], [1.99, 4.27, 17.82], [0.64, 2.05, 18.45], [1.99, 7.89, 19.08], [0.65, 5.63, 19.7], [2.0, 3.38, 20.36], [0.66, 1.15, 20.99], [2.0, 6.96, 21.59], [0.66, 4.71, 22.24], [2.02, 8.72, 2.37], [0.68, 10.97, 3.02], [2.03, 13.21, 3.63], [0.68, 15.43, 4.26], [2.03, 9.61, 4.91], [0.69, 11.86, 5.53], [2.03, 14.07, 6.18], [0.69, 8.24, 6.79], [2.06, 10.5, 7.41], [0.69, 12.73, 8.09], [2.05, 14.95, 8.77], [0.72, 9.16, 9.28], [2.03, 11.39, 9.95], [0.7, 13.57, 10.67], [2.02, 14.99, 12.42], [0.66, 9.98, 11.76], [0.63, 11.98, 13.32], [1.95, 9.64, 13.99], [0.62, 15.51, 14.64], [1.96, 13.27, 15.22], [0.64, 11.03, 15.88], [1.98, 8.78, 16.52], [0.64, 14.6, 17.18], [1.98, 12.35, 17.79], [0.64, 10.11, 18.43], [1.99, 15.94, 19.07], [0.65, 13.69, 19.7], [2.0, 11.45, 20.34], [0.66, 9.22, 20.98], [2.0, 15.03, 21.59], [0.66, 12.77, 22.24], [4.71, 8.72, 2.37], [3.37, 10.97, 3.02], [4.72, 13.21, 3.61], [3.38, 15.43, 4.26], [4.72, 9.6, 4.92], [3.39, 11.86, 5.53], [4.73, 14.07, 6.16], [3.39, 8.24, 6.81], [4.74, 10.49, 7.42], [3.39, 12.73, 8.07], [4.73, 14.93, 8.66], [3.42, 9.13, 9.32], [4.72, 11.38, 9.94], [3.37, 13.55, 10.66], [4.85, 15.84, 11.06], [3.33, 10.02, 11.78], [4.65, 14.14, 12.85], [3.28, 12.04, 13.31], [4.65, 9.66, 14.01], [3.32, 15.52, 14.67], [4.64, 13.25, 15.3], [3.31, 11.02, 15.88], [4.66, 8.78, 16.54], [3.32, 14.6, 17.18], [4.66, 12.34, 17.82], [3.33, 10.11, 18.44], [4.69, 15.94, 19.06], [3.34, 13.69, 19.69], [4.68, 11.44, 20.36], [3.34, 9.22, 20.98], [4.69, 15.03, 21.58], [3.35, 12.77, 22.24], [-2.44, 9.05, 11.84]]}, "run_times": ["search for forms and paths on the learned potential PET-MAD, 22 runs (107 to 153 atoms): 1 to 2,682 s each on 8 vCPUs (AMD EPYC, AMD EPYC 9755, Intel Xeon).", "search for forms and paths on the learned potential PET-MAD, 3 runs (151 to 153 atoms): 26 to 4,696 s each on 16 vCPUs (AMD EPYC, AMD EPYC 9755).", "force constants on the learned potential PET-MAD, from which DFT's optimiser starts, 22 runs (151 to 153 atoms): 49 to 228 s each on 8 vCPUs (AMD EPYC, AMD EPYC 9755, Intel Xeon).", "r²SCAN relaxations of forms, paths and saddles in the DFT code, 26 runs (151 to 153 atoms): 13 to 143 s each on one H100.", "r²SCAN single point, with a search for lower electronic states, in the DFT code, 28 runs (107 to 153 atoms): 35 to 73 s each on one H100.", "PBEsol stresses of the perfect crystal, for its lattice, in the DFT code (1 atoms): 6 s on 16 vCPUs (AMD EPYC).", "PBEsol single point, with a search for lower electronic states, in the DFT code, 11 runs (151 to 153 atoms): 24 to 38 s each on one H100.", "RPBE stresses of the perfect crystal, for its lattice, in the DFT code (1 atoms): 5 s on 16 vCPUs (AMD EPYC).", "RPBE single point, with a search for lower electronic states, in the DFT code, 11 runs (151 to 153 atoms): 26 to 36 s each on one H100.", "r²SCAN single point, with a search for lower electronic states, in the DFT code, 2 runs (108 to 152 atoms): 39 to 58 s each on one H200.", "PBEsol single point, with a search for lower electronic states, in the DFT code (152 atoms): 22 s on one H200.", "RPBE single point, with a search for lower electronic states, in the DFT code (152 atoms): 24 s on one H200.", "r²SCAN relaxations of forms, paths and saddles in the DFT code, 6 runs (107 to 108 atoms): 192 to 526 s each on 8 vCPUs (AMD EPYC, AMD EPYC 9755).", "PBEsol single point, with a search for lower electronic states, in the DFT code, 5 runs (107 to 108 atoms): 139 to 421 s each on 8 vCPUs (AMD EPYC, AMD EPYC 9755).", "RPBE single point, with a search for lower electronic states, in the DFT code, 5 runs (107 to 108 atoms): 259 to 477 s each on 8 vCPUs (AMD EPYC, AMD EPYC 9755, Intel Xeon 6975P-C)."]}